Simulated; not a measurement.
{"series": "Diffusion of Ge along grain boundaries of Al (fcc)", "what_changes": "the boundary", "about": "These values are gathered from the members' own records, and the series may have further members that aren't given here. A pair of members is compared in the methods that have both. The methods disagree on it if two put it in opposite orders, each by more than any stated margin, and it's otherwise too close to tell if one is within that margin. Signs are counted likewise. A percentage is null where the mean size is within the margin. Agreement between methods doesn't show that they're right.", "quantities": [{"quantity": "activation energy in the easiest direction, in eV", "methods_and_checks": ["r²SCAN forms and saddles in the DFT code, from a learned potential's search, with the other methods as single points on those structures, scaled to their own lattices. They're at 0 K, with one defect in a small periodic cell. Each activation energy counts from the lowest state in its own cell, so a boundary that binds the mover can have a higher one than the crystal and still carry more. H, B, C, N and O were made to travel only as interstitials. This sort missed its lab check, of activation energies in metals. Differences between guests in one metal were off by 0.41 eV, or 148% of their measured size. Differences between metals' self-diffusion were off by 0.50 eV, or 54% of their measured size. Most guests' measurements are of the triple product, which includes segregation, and were compared with the route's top over the guest in the perfect crystal. The median of three of our higher-energy boundaries stood for a polycrystal. Each was taken in its easiest direction, though a real polycrystal needs the harder ones too."], "members": [{"member": "Σ9 (221)[1-10] symmetric tilt boundary", "r²SCAN": 0.78, "PBEsol": 0.67, "RPBE": 0.61}, {"member": "Σ7 (321)[-111] symmetric tilt boundary", "r²SCAN": 0.86, "PBEsol": 0.85, "RPBE": 0.73}, {"member": "Σ5 (210)[001] symmetric tilt boundary", "r²SCAN": 0.7, "PBEsol": 0.53, "RPBE": 0.49}], "agreement": {"margin": 0.05, "all methods": {"on_each_member's_sign": {"agree": 3, "disagree": 0}, "on_each_pair's_order": {"agree": 3, "disagree": 0}}, "PBEsol against r²SCAN": {"on_each_member's_sign": {"agree": 3, "disagree": 0}, "on_each_pair's_order": {"agree": 3, "disagree": 0}, "mean_difference": -0.0967, "mean_absolute_difference_as_percent_of_the_mean_size": 12.4, "mean_absolute_difference_in_changes_between_members_as_percent_of_their_mean_size": 100.0}, "RPBE against r²SCAN": {"on_each_member's_sign": {"agree": 3, "disagree": 0}, "on_each_pair's_order": {"agree": 3, "disagree": 0}, "mean_difference": -0.17, "mean_absolute_difference_as_percent_of_the_mean_size": 21.8, "mean_absolute_difference_in_changes_between_members_as_percent_of_their_mean_size": 50.0}}}, {"quantity": "segregation energy of the lowest state, in eV (negative where it's bound)", "methods_and_checks": ["r²SCAN forms and saddles in the DFT code, from a learned potential's search, with the other methods as single points on those structures, scaled to their own lattices. They're at 0 K, with one defect in a small periodic cell. Each activation energy counts from the lowest state in its own cell, so a boundary that binds the mover can have a higher one than the crystal and still carry more. H, B, C, N and O were made to travel only as interstitials. This sort missed its lab check, of activation energies in metals. Differences between guests in one metal were off by 0.41 eV, or 148% of their measured size. Differences between metals' self-diffusion were off by 0.50 eV, or 54% of their measured size. Most guests' measurements are of the triple product, which includes segregation, and were compared with the route's top over the guest in the perfect crystal. The median of three of our higher-energy boundaries stood for a polycrystal. Each was taken in its easiest direction, though a real polycrystal needs the harder ones too."], "members": [{"member": "Σ9 (221)[1-10] symmetric tilt boundary", "r²SCAN": -0.33, "PBEsol": -0.23, "RPBE": -0.23}, {"member": "Σ7 (321)[-111] symmetric tilt boundary", "r²SCAN": -0.4, "PBEsol": -0.27, "RPBE": -0.26}, {"member": "Σ5 (210)[001] symmetric tilt boundary", "r²SCAN": -0.42, "PBEsol": -0.3, "RPBE": -0.29}], "agreement": {"margin": 0.05, "all methods": {"on_each_member's_sign": {"agree": 3, "disagree": 0}, "on_each_pair's_order": {"agree": 1, "disagree": 0, "too_close_to_tell": 2}}, "PBEsol against r²SCAN": {"on_each_member's_sign": {"agree": 3, "disagree": 0}, "on_each_pair's_order": {"agree": 1, "disagree": 0, "too_close_to_tell": 2}, "mean_difference": 0.117, "mean_absolute_difference_as_percent_of_the_mean_size": 30.4, "mean_absolute_difference_in_changes_between_members_as_percent_of_their_mean_size": 33.3}, "RPBE against r²SCAN": {"on_each_member's_sign": {"agree": 3, "disagree": 0}, "on_each_pair's_order": {"agree": 1, "disagree": 0, "too_close_to_tell": 2}, "mean_difference": 0.123, "mean_absolute_difference_as_percent_of_the_mean_size": 32.2, "mean_absolute_difference_in_changes_between_members_as_percent_of_their_mean_size": 44.4}}}, {"quantity": "activation energy in the easiest direction less the perfect crystal's, in eV", "methods_and_checks": ["r²SCAN forms and saddles in the DFT code, from a learned potential's search, with the other methods as single points on those structures, scaled to their own lattices. They're at 0 K, with one defect in a small periodic cell. Each activation energy counts from the lowest state in its own cell, so a boundary that binds the mover can have a higher one than the crystal and still carry more. H, B, C, N and O were made to travel only as interstitials. This sort missed its lab check, of activation energies in metals. Differences between guests in one metal were off by 0.41 eV, or 148% of their measured size. Differences between metals' self-diffusion were off by 0.50 eV, or 54% of their measured size. Most guests' measurements are of the triple product, which includes segregation, and were compared with the route's top over the guest in the perfect crystal. The median of three of our higher-energy boundaries stood for a polycrystal. Each was taken in its easiest direction, though a real polycrystal needs the harder ones too."], "members": [{"member": "Σ9 (221)[1-10] symmetric tilt boundary", "r²SCAN": -0.59, "PBEsol": -0.62, "RPBE": -0.52}, {"member": "Σ7 (321)[-111] symmetric tilt boundary", "r²SCAN": -0.5, "PBEsol": -0.44, "RPBE": -0.41}, {"member": "Σ5 (210)[001] symmetric tilt boundary", "r²SCAN": -0.67, "PBEsol": -0.76, "RPBE": -0.65}], "agreement": {"margin": 0.05, "all methods": {"on_each_member's_sign": {"agree": 3, "disagree": 0}, "on_each_pair's_order": {"agree": 3, "disagree": 0}}, "PBEsol against r²SCAN": {"on_each_member's_sign": {"agree": 3, "disagree": 0}, "on_each_pair's_order": {"agree": 3, "disagree": 0}, "mean_difference": -0.02, "mean_absolute_difference_as_percent_of_the_mean_size": 10.2, "mean_absolute_difference_in_changes_between_members_as_percent_of_their_mean_size": 88.2}, "RPBE against r²SCAN": {"on_each_member's_sign": {"agree": 3, "disagree": 0}, "on_each_pair's_order": {"agree": 3, "disagree": 0}, "mean_difference": 0.06, "mean_absolute_difference_as_percent_of_the_mean_size": 10.2, "mean_absolute_difference_in_changes_between_members_as_percent_of_their_mean_size": 41.2}}}, {"quantity": "activation energy of that mover's dilute flux in the easiest direction less the perfect crystal's, in eV (with the segregation energy counted)", "methods_and_checks": ["r²SCAN forms and saddles in the DFT code, from a learned potential's search, with the other methods as single points on those structures, scaled to their own lattices. They're at 0 K, with one defect in a small periodic cell. Each activation energy counts from the lowest state in its own cell, so a boundary that binds the mover can have a higher one than the crystal and still carry more. H, B, C, N and O were made to travel only as interstitials. This sort missed its lab check, of activation energies in metals. Differences between guests in one metal were off by 0.41 eV, or 148% of their measured size. Differences between metals' self-diffusion were off by 0.50 eV, or 54% of their measured size. Most guests' measurements are of the triple product, which includes segregation, and were compared with the route's top over the guest in the perfect crystal. The median of three of our higher-energy boundaries stood for a polycrystal. Each was taken in its easiest direction, though a real polycrystal needs the harder ones too."], "members": [{"member": "Σ9 (221)[1-10] symmetric tilt boundary", "r²SCAN": -0.92, "PBEsol": -0.85, "RPBE": -0.75}, {"member": "Σ7 (321)[-111] symmetric tilt boundary", "r²SCAN": -0.9, "PBEsol": -0.71, "RPBE": -0.67}, {"member": "Σ5 (210)[001] symmetric tilt boundary", "r²SCAN": -1.08, "PBEsol": -1.06, "RPBE": -0.94}], "agreement": {"margin": 0.05, "all methods": {"on_each_member's_sign": {"agree": 3, "disagree": 0}, "on_each_pair's_order": {"agree": 2, "disagree": 0, "too_close_to_tell": 1}}, "PBEsol against r²SCAN": {"on_each_member's_sign": {"agree": 3, "disagree": 0}, "on_each_pair's_order": {"agree": 2, "disagree": 0, "too_close_to_tell": 1}, "mean_difference": 0.0933, "mean_absolute_difference_as_percent_of_the_mean_size": 9.7, "mean_absolute_difference_in_changes_between_members_as_percent_of_their_mean_size": 94.4}, "RPBE against r²SCAN": {"on_each_member's_sign": {"agree": 3, "disagree": 0}, "on_each_pair's_order": {"agree": 2, "disagree": 0, "too_close_to_tell": 1}, "mean_difference": 0.18, "mean_absolute_difference_as_percent_of_the_mean_size": 18.6, "mean_absolute_difference_in_changes_between_members_as_percent_of_their_mean_size": 50.0}}}]}